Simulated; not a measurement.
{"formula": "Ta5Ga2Sb", "space_group": "Fmmm", "property": "Bader charges", "method": {"name": "r²SCAN, with Bader's analysis of the density", "program": "our DFT code", "known_error": "In our tests on over 100 crystals, our DFT code's and VASP's mean charges of an element differed by 0.01 e in the median, and by about 0.3 e at most, in perchlorates, where our DFT code's match a calculation with all the electrons."}, "notes": ["Sites are numbered by element in the order of the structure's list, and are given only where an element's atoms differ by 0.05 e or more.", "A Bader charge is not an oxidation state: in a salt it's usually smaller, and in an alloy it also counts how the atoms share the space.", "Our own script averages the atoms' charges, and gives any maximum of the density on a bond between two like atoms of a non-metal or metalloid to those atoms.", "Electrons between the atoms, as in an electride, count as an atom's unless the density has a maximum there.", "The values leave out spin–orbit coupling."], "values": {"mean_charges_e": {"Ta": 0.6, "Ga": -0.93, "Sb": -1.15}, "charges_of_unlike_sites_e": {"Ta1": 0.5, "Ta2": 0.6, "Ta3": 0.65}, "mean_basin_volumes_Å3": {"Ta": 16.6, "Ga": 16.5, "Sb": 22.4}}, "structure": {"cell": {"a": 5.159, "b": 14.564, "c": 14.728}, "sites": [["Ta", "8g", 0.2475, 0, 0], ["Ta", "16m", 0, 0.1052, 0.1714], ["Ta", "16m", 0, 0.181, 0.3992], ["Ga", "8f", 0.25, 0.25, 0.25], ["Ga", "8h", 0, 0.1653, 0], ["Sb", "8i", 0, 0, 0.3309]], "relaxed_in": "r²SCAN", "starting_structure": "a guess, made by putting other elements into another crystal's structure, and relaxing or resizing it with learned potentials"}, "ground_state": {"method": "r²SCAN", "program": "our DFT code", "energy_above_hull_meV_per_atom": 29, "magnetic_order": "none"}, "run_times": {"this_property": ["Our DFT code, r²SCAN single point with Bader charges (16 atoms, 320 k-points): 28 s on 16 vCPUs (AMD EPYC)."]}}